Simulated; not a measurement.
{"formula": "Ta12NbO33", "space_group": "C2", "property": "magnetic ground state among collinear orders", "method": {"name": "r²SCAN", "program": "dft", "known_error": "On oxides and halides that come out as metals without a U in our tests, it told rightly whether a magnet has a net moment or is an antiferromagnet in 25 of 44, and gave moments to 32 of 38 that have no magnetic order. Its competing phases and elements may have used one too. Put on one zero, their energies agreed within 0.13 meV per atom in nine of ten, but about one magnetic run in fifty ended in another state."}, "notes": ["The moments are spins alone, and a site's is that within a sphere whose radius is about 0.4 of its atom's shortest bond.", "A label such as O1 counts that element's sites, in the structure's order.", "The values with spin–orbit coupling rest on a further run, with no atom moved and the spins started along c. All the others leave it out.", "Without a U, r²SCAN can turn an insulating oxide or halide with moments into a metal.", "r²SCAN can give a metal moments that are too large, or that the real one lacks, and can choose the wrong order."], "caution": "Some of these results are doubtful; see the notes after them.", "structure": {"cell": {"a": 22.361, "b": 3.836, "c": 17.788, "beta": 123.51}, "sites": [["Ta", "4c", 0.0377, 0.0048, 0.2887], ["Ta", "4c", 0.0846, 1, 0.6229], ["Ta", "4c", 0.1287, 0.5086, 0.2269], ["Ta", "4c", 0.1302, 0.9904, 0.9553], ["Ta", "4c", 0.2046, 1.0023, 0.5312], ["Ta", "4c", 0.2489, 0.4944, 0.134], ["Nb", "2a", 0, 0.2505, 0], ["O", "2b", 0, -0.0005, 0.5], ["O", "4c", 0.0235, 1.0029, 0.6729], ["O", "4c", 0.036, 0.5078, 0.1038], ["O", "4c", 0.0478, -0.001, 0.8423], ["O", "4c", 0.0516, 0.5043, 0.2727], ["O", "4c", 0.075, 0.9915, 0.0142], ["O", "4c", 0.083, 0.5001, 0.621], ["O", "4c", 0.108, 0.0061, 0.234], ["O", "4c", 0.1235, 0.0033, 0.4061], ["O", "4c", 0.1485, 1.0012, 0.5772], ["O", "4c", 0.151, 0.4931, 0.9913], ["O", "4c", 0.1723, 0.9967, 0.7493], ["O", "4c", 0.1821, 0.4998, 0.1771], ["O", "4c", 0.1957, 0.9954, 0.9185], ["O", "4c", 0.2061, 0.5041, 0.3491], ["O", "4c", 0.2221, 0.5027, 0.5198], ["O", "4c", 0.2254, 0.9948, 0.1025]], "relaxed_in": "r²SCAN", "starting_structure": "a guess, made by putting other elements into another crystal's structure, and relaxing or resizing it with learned potentials"}, "values": {"magnetic_order": "ferromagnetic", "kind_of_order_is_decided_in_this_method": false, "net_moment_μB_per_formula_unit": 0.99, "magnetisation_T": 0.018, "site_moments_μB": {"O1": 0.3, "O7": 0.12, "O9": 0.04, "O15": 0.04, "O16": 0.04}, "spin_polarisation_at_fermi_level_percent": -69, "whole_band_gap_of_the_insulating_spin_eV": 3.27, "with_spin_orbit": {"sizes_of_spin_moments_μB": {"O": {"from": 0.0, "to": 0.32}}, "net_spin_moment_μB_per_formula_unit": 0.99}, "without_it_on_the_same_k_points": {"sizes_of_spin_moments_μB": {"O": {"from": 0.0, "to": 0.32}}, "net_spin_moment_μB_per_formula_unit": 0.99}, "list_of_orders": [{"order": "parallel spins", "energy_meV_per_magnetic_atom": 0}, {"order": "spins opposed in none of the O1–O1 pairs at 11.34 Å and all at 15.02 Å", "energy_meV_per_magnetic_atom": 0.3}, {"order": "spins opposed in all of the O1–O1 pairs at 11.34 Å and none at 15.02 Å", "energy_meV_per_magnetic_atom": 2.2}, {"order": "no moments", "energy_meV_per_magnetic_atom": 95}]}, "ground_state": {"method": "r²SCAN", "program": "dft", "energy_above_hull_meV_per_atom": 25}, "notes_on_the_results": {"notes": ["By their coarse meshes of k-points, the list's energies can be several meV off.", "The polarisation is averaged over about 0.1 eV, and is negative since it favours the minority spin.", "The magnetic order is undecided, since the lowest states are too close to rank with confidence. One of them has opposed spins and no net moment, and the values are for another.", "This is the lowest state found from 14 collinear starts. The list's distances and energies, per magnetic atom, are from rougher runs with fewer k-points, on the structure relaxed from parallel spins. With the full k-points, and relaxed only where that promised a gain, the best other state lies 0.3 meV per magnetic atom higher. The atoms that count as magnetic here are 3% of the O.", "The ground state's Fermi level lies about 0.4 eV below a gap of about 2.8 eV, with 1 hole between them for every 46 atoms. A functional without exact exchange, or a high symmetry, can spread out a carrier that the real crystal traps. It is a half-metal, with its gap in the majority spin. The polarisation's average reaches an edge of that gap, so the polarisation isn't a half-metal's 100% in the other spin, and the crystal may only be near one."]}}